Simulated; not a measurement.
{"material": "P-4m2 InGaAs₂(100) [zincblende (110)] on I-42d CuAlTe₂(110)", "family": "junctions of semiconductors and insulators", "design": {"substrate": "CuAlTe2", "film": "InGaAs2", "fit": 1}, "method": "One abrupt interface between two stoichiometric slabs in vacuum, at 0 K, with the film strained to the substrate. Indices are on the axes of each space group's standard setting. Each crystal was relaxed beforehand in r²SCAN+rVV10 in VASP. The learned potential PET-MAD ranked its faces and endings, and with D3 chose the arrangement, and but for magnetic metals and some other magnets set the film's thinning and inner displacements and each slab's far face, which DFT holds as they are. r²SCAN+rVV10 in our DFT code (PAW, 480 eV, dipole correction) relaxed up to 6 Å on each side of the interface, and the same atoms of each slab alone, for up to three pairs of endings. The values are those of the pair with the highest work of separation less the cost of its two cuts, which is the potential's less what the bare slabs gain in DFT. Band edges are those of the unstrained bulk crystals in HSE06, plus any spin–orbit shift from r²SCAN in VASP, lined up by the atoms' potentials in each slab's middle, and followed to the interface along any field there.", "check_against_measurements": {"summary": "The valence offsets were compared with published measurements on 103 pairs, whatever face was measured, and the conduction offsets on 40, many of them derived from measured gaps. They were 0.91 and 0.93 eV off (root mean square). Half of the valence offsets were within 0.38 eV, but 19 missed by over 1 eV, and the worst by 3.9 eV. Sorted afterwards, those with a face that is said to be made neutral by a partly filled plane, or with a warning of a field, did no better than predicting no change, and those with a gap of over 6 eV were about 1.2 eV off. The work and the dipole are unchecked. About a fifth of the library was added after this comparison: most of its magnets, ordered alloys and semimetals, every crystal of over 24 atoms, and those with Pr, Nd or a noble gas.", "properties": {"valence offset": {"bar": "missed, with a mean error in a change of 0.92 eV, against a bar of 0.35 and 1.76 for predicting no change", "least_change_taken_as_resolved": "0.95 eV"}, "conduction offset": {"bar": "missed, with a mean error in a change of 0.70 eV, against a bar of 0.35 and 1.42 for predicting no change", "least_change_taken_as_resolved": "0.95 eV"}}}, "known_limit": "Our DFT code often warns that a k-mesh, which is shifted off Γ, lacks the crystal's symmetry. For 107 bulk crystals with that warning, the HSE06 gaps were within 0.1 eV of VASP's. Its effect on the slabs is untested.", "warnings": ["Under this face, InGaAs₂'s ordered cell has planes with unlike shares of In and Ga, where a random alloy's are alike. So its bare levels and the values belong to this ordering and ending, and needn't be the alloy's.", "InGaAs₂ is a small ordered cell, which stands for a crystal whose mixed atoms are usually disordered. Its gap and band edges may differ from a random one's by a few tenths of an eV.", "Nothing tests how far the two crystals would react in time, or whether this interface could be grown. Other faces, endings or oxygen contents can give very different values."], "substrate": {"formula": "CuAlTe2", "space_group": "I-42d", "lattice_lengths_A": [6.017, 6.017, 11.96], "face": "(110)", "cells_in_the_ending": 1, "outer_planes_before_relaxing": "CuAlTe₂, CuAlTe₂ at 2.2 Å", "on_the_relaxed_bare_face": "each element's outermost atom lies at a depth of 0.0 Å for Te, 1.0 Å for Cu and 1.2 Å for Al", "hse06_gap_eV": 2.11, "r2scan_rvv10_gap_without_spin_orbit_coupling_eV": 1.69, "spin_orbit_coupling_included": true, "bare_ionisation_energy_eV": 5.33, "bare_electron_affinity_eV": 3.22}, "film": {"formula": "InGaAs2", "space_group": "P-4m2", "lattice_lengths_A": [4.129, 4.129, 5.929], "face": "(100)", "cells_in_the_ending": 1, "outer_planes_before_relaxing": "GaAs, InAs at 2.1 Å", "on_the_relaxed_bare_face": "each element's outermost atom lies at a depth of 0.0 Å for As, 0.8 Å for Ga and 2.2 Å for In", "note": "The lattice lengths are the unstrained crystal's, and the bare levels the strained film's.", "hse06_gap_eV": 0.56, "r2scan_rvv10_gap_without_spin_orbit_coupling_eV": 0.33, "spin_orbit_coupling_included": true, "bare_ionisation_energy_eV": 5.22, "bare_electron_affinity_eV": 4.67}, "fit": "2 cells of InGaAs₂(100) on 1 of CuAlTe₂(110), with [01-1] along [1-11], in 50.9 Å² and 84 atoms; the film is strained by +3.1% and +0.9% in the plane and −0.9% along its normal", "values": {"valence_offset_eV": 0.14, "conduction_offset_eV": -1.41, "work_of_separation_J_per_m2": 1.25, "shortest_distance_across_A": 2.34, "interface_dipole_eV": 0.04, "alignment": "between types I and II, as the two valence edges are nearly level"}, "standard_errors": {}, "definitions": {"valence_offset_eV": "The film's valence edge less the substrate's.", "conduction_offset_eV": "The film's conduction edge less the substrate's.", "work_of_separation_J_per_m2": "The energy to part the interface into two relaxed slabs, with the film still strained.", "shortest_distance_across_A": "The shortest distance between an atom of the substrate and one of the film.", "interface_dipole_eV": "How far joining raises the film's levels against the substrate's, from where a common vacuum level puts them."}, "search": ["the learned potential PET-MAD, with D3's dispersion, relaxed 64 placings of 2 pairs of endings, and has a work of separation of 1.24 J/m² for this one", "CuAlTe₂ ends, before relaxing and in one cell of its face, in CuAlTe₂, CuAlTe₂ at 2.2 Å", "InGaAs₂ ends, before relaxing and in one cell of its face, in GaAs, InAs at 2.1 Å", "InGaAs₂'s indices are on its ordered cell's axes, and its (100) is the (110) face of its parent zincblende"], "other_endings": ["in the same DFT with InGaAs₂ ending in InAs, GaAs at 2.1 Å, which ranks 0.04 J/m² behind: valence offset +0.15 eV, conduction offset −1.40 eV, dipole −0.19 eV and work of separation 1.21 J/m², with a bare ionisation energy of 4.99 eV for InGaAs₂ and As–Cu nearest across (its joined cell's furthest atom, of In, moved 0.20 Å)"], "bonding": "shortest distance across 2.34 Å (As–Cu, the film's atom first); contacts within 1.17 times their covalent radii and 0.7 Å of both atoms' shortest: As–Cu 2.0 per nm² at 2.34 Å, As–Al 2.0 per nm² at 2.44 Å, Ga–Te 3.9 per nm² at 2.68–2.76 Å", "structure": {"cell_A": [[7.339, 0.0, 0.0], [-2.406, 6.934, 0.0], [0.0, 0.0, 56.0]], "symbols": "Te Cu Al Te Te Cu Al Te Te Cu Al Te Te Cu Al Te Te Cu Al Te Te Cu Al Te Te Cu Al Te Te Cu Al Te Te Cu Al Te In As Ga As In As Ga As In As Ga As In As Ga As In As Ga As In As Ga As In As Ga As In As Ga As In As Ga As In As Ga As In As Ga As In As Ga As", "substrate_atoms": 36, "positions_from_the_learned_potential_A": [[2.34, 6.09, 7.3], [6.93, 0.31, 8.0], [1.87, 3.65, 8.09], [-0.09, 2.57, 6.96], [-1.19, 6.0, 9.47], [-0.84, 3.4, 9.25], [3.65, 0.07, 9.46], [3.84, 2.68, 9.49], [0.06, 2.6, 11.55], [2.49, 3.47, 11.53], [4.92, 6.9, 11.59], [2.44, 6.05, 11.62], [3.66, 2.57, 13.67], [1.26, 6.93, 13.71], [-1.2, 3.47, 13.71], [-1.17, 6.1, 13.75], [2.5, 6.1, 15.8], [-2.41, 6.93, 15.84], [2.47, 3.47, 15.84], [-0.01, 2.57, 15.88], [-1.21, 6.04, 17.93], [-1.2, 3.47, 17.97], [1.26, 6.93, 17.97], [3.71, 2.63, 18.0], [0.03, 2.63, 20.07], [2.46, 3.47, 20.09], [4.93, 6.93, 20.08], [2.46, 6.04, 20.12], [3.66, 2.57, 22.18], [1.27, 6.92, 22.23], [6.12, 3.48, 22.22], [-1.17, 6.1, 22.23], [2.49, 6.1, 24.33], [4.94, 6.85, 24.37], [2.56, 3.48, 24.41], [0.03, 2.53, 24.36], [6.92, 0.3, 48.42], [-0.3, 2.82, 49.04], [6.07, 3.52, 46.88], [-1.13, 6.03, 46.84], [7.26, 0.06, 44.76], [-0.14, 2.72, 44.78], [6.07, 3.52, 42.73], [-1.14, 6.04, 42.73], [7.26, 0.04, 40.69], [-0.13, 2.69, 40.69], [6.07, 3.52, 38.64], [-1.14, 6.04, 38.64], [7.26, 0.04, 36.6], [-0.13, 2.69, 36.59], [6.07, 3.52, 34.55], [-1.14, 6.04, 34.55], [7.26, 0.04, 32.51], [-0.13, 2.69, 32.5], [6.06, 3.52, 30.48], [-1.15, 6.03, 30.45], [7.29, 0.02, 28.35], [-0.12, 2.67, 28.45], [6.03, 3.62, 26.54], [-1.2, 6.08, 26.22], [2.05, 3.76, 48.42], [2.16, 6.29, 49.04], [3.61, 0.05, 46.88], [3.74, 2.57, 46.84], [2.39, 3.53, 44.76], [2.32, 6.19, 44.78], [3.61, 0.05, 42.73], [3.74, 2.57, 42.73], [2.39, 3.51, 40.69], [2.34, 6.16, 40.69], [3.61, 0.05, 38.64], [3.74, 2.57, 38.64], [2.39, 3.51, 36.6], [2.34, 6.16, 36.59], [3.61, 0.05, 34.55], [3.74, 2.57, 34.55], [2.39, 3.51, 32.51], [2.34, 6.16, 32.5], [3.59, 0.04, 30.48], [3.73, 2.56, 30.44], [2.38, 3.52, 28.4], [2.36, 6.16, 28.46], [1.12, 6.93, 26.49], [3.73, 2.55, 26.32]], "relaxed_positions_A": [[2.34, 6.09, 7.3], [6.93, 0.31, 8.0], [1.87, 3.65, 8.09], [-0.09, 2.57, 6.96], [-1.19, 6.0, 9.47], [-0.84, 3.4, 9.25], [3.65, 0.07, 9.46], [3.84, 2.68, 9.49], [0.06, 2.6, 11.55], [2.49, 3.47, 11.53], [4.92, 6.9, 11.59], [2.44, 6.05, 11.62], [3.66, 2.57, 13.67], [1.26, 6.93, 13.71], [-1.2, 3.47, 13.71], [-1.17, 6.1, 13.75], [2.5, 6.1, 15.8], [-2.41, 6.93, 15.84], [2.47, 3.47, 15.84], [-0.01, 2.57, 15.88], [-1.21, 6.04, 17.93], [-1.2, 3.47, 17.97], [1.26, 6.93, 17.97], [3.71, 2.63, 18.0], [0.03, 2.63, 20.07], [2.47, 3.46, 20.09], [4.93, 6.93, 20.08], [2.45, 6.04, 20.13], [3.65, 2.56, 22.19], [1.28, 6.91, 22.23], [6.11, 3.48, 22.22], [-1.17, 6.11, 22.23], [2.49, 6.11, 24.34], [4.94, 6.86, 24.36], [2.56, 3.49, 24.41], [0.03, 2.54, 24.38], [6.92, 0.29, 48.42], [-0.3, 2.82, 49.05], [6.08, 3.51, 46.88], [-1.13, 6.03, 46.85], [7.26, 0.06, 44.77], [-0.14, 2.72, 44.79], [6.07, 3.52, 42.74], [-1.13, 6.04, 42.74], [7.26, 0.04, 40.69], [-0.13, 2.69, 40.69], [6.07, 3.52, 38.65], [-1.13, 6.04, 38.65], [7.26, 0.04, 36.6], [-0.13, 2.69, 36.6], [6.07, 3.52, 34.55], [-1.13, 6.04, 34.56], [7.26, 0.04, 32.51], [-0.13, 2.69, 32.51], [6.07, 3.51, 30.48], [-1.15, 6.03, 30.46], [7.3, 0.01, 28.35], [-0.13, 2.67, 28.46], [6.02, 3.63, 26.53], [-1.21, 6.08, 26.22], [2.05, 3.76, 48.42], [2.17, 6.29, 49.05], [3.61, 0.05, 46.88], [3.74, 2.56, 46.85], [2.39, 3.53, 44.77], [2.32, 6.18, 44.79], [3.61, 0.05, 42.74], [3.74, 2.57, 42.74], [2.39, 3.51, 40.69], [2.34, 6.16, 40.69], [3.61, 0.05, 38.65], [3.74, 2.57, 38.65], [2.39, 3.51, 36.6], [2.34, 6.16, 36.6], [3.61, 0.05, 34.55], [3.74, 2.57, 34.56], [2.39, 3.51, 32.51], [2.34, 6.16, 32.51], [3.6, 0.04, 30.48], [3.73, 2.56, 30.45], [2.38, 3.52, 28.4], [2.35, 6.17, 28.47], [1.12, 6.92, 26.49], [3.73, 2.54, 26.33]], "largest_force_eV_per_A": 0.016}, "run_times": ["structure search with the learned potential PET-MAD and D3 (84 atoms): 136 s on 16 vCPUs (Intel Xeon).", "r²SCAN+rVV10 potentials and edges of a bulk crystal in our DFT code, 2 runs (4 to 8 atoms): 6 to 8 s each on 16 vCPUs (AMD EPYC).", "HSE06 band edges of a bulk crystal in our DFT code, 2 runs (4 to 8 atoms): 7 to 17 s each on 16 vCPUs (AMD EPYC).", "r²SCAN+rVV10 relaxation of a slab in our DFT code, 5 runs (36 to 84 atoms): 42 to 144 s each on 16 vCPUs (Intel Xeon).", "r²SCAN+rVV10 single point of a slab in our DFT code, 5 runs (36 to 84 atoms): 35 to 218 s each on 16 vCPUs (Intel Xeon)."]}